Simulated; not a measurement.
{"reaction": "ScBr3 + Al(CH3)2Cl → ScBr2Cl + Al(CH3)2Br", "what": "Exchange of ligands in the gas: Br on Sc changes places with Cl on the Al of Al(CH3)2Cl.", "about": "One reaction of two uncharged molecules in the gas. The first is a precursor for atomic layer or chemical vapour deposition, a fragment of one or the product of its earlier exchanges, and the other a co-reactant, etchant, by-product or radical that it may meet. Such reactions run where doses overlap, and are only analogues of those on a surface. The reaction was listed by rule, so the same pair may react faster in another way, and its molecules may never have been made. Each is taken as a monomer, though some, such as BH3 and many of Al's, dimerise. Formulas show which atoms are joined, and no multiple bonds.", "method": {"program": "PySCF 2.15.1, in Gaussian basis sets with density fitting. Elements beyond Kr have scalar-relativistic core potentials, and lighter ones no relativity.", "search": "The learned potential OrbMol-v2 searched each molecule's shapes, conformers and spins. It sought the path from random guesses with the bonds half made, and by drawing the free molecules together, and followed each saddle down on both sides. Isomers of one complex are taken to interconvert freely.", "structures": "The lowest few forms of each molecule and the lowest path's saddles were relaxed in ωB97X-D3(BJ), in def2-TZVP with def2-SVP on C and H. So were that path's intermediates, and the reactants' complex and the deepest one where the potential binds them by over 34 kJ/mol, in one whole spin. That functional also gave the harmonic vibrations (by finite differences), the dipoles, the Mayer bond orders and the Hirshfeld charges, whose free atoms are spherical, spin-restricted Hartree–Fock ones.", "energies": "Single points on those structures in def2-TZVPD, with no counterpoise correction. ωB97M-V is the main method, and each molecule has the spin that is lowest in it. Open shells are unrestricted, and so is a singlet saddle, pair's complex or molecule with a partly filled d shell, where ωB97X-D3(BJ) finds that lower. Those states were tested for stability only in that functional, from which the others start. The d⁰ molecules of Cr, Ru and Os were tested too, unless a doubt says otherwise, but are taken as open shells only where all four functionals prefer that by 8 kJ/mol or more, since exact exchange favours it. Other singlet molecules are restricted and untested. r²SCAN has no exact exchange, and usually puts barriers too low. Spin–orbit coupling is left out, but for the levels of free O, OH and halogen atoms, which are from separate first-order PBE0 runs in our DFT code.", "CCSD(T)": "On restricted Hartree–Fock orbitals with a frozen core, in def2-TZVPP, plus MP2's change on going to def2-QZVPP. It isn't extrapolated to a complete basis. Transition metals' outer s and p shells, and the d shells of Ga to Br and In to I, are correlated in these valence bases with no counterpoise correction, which overbinds their saddles and complexes (by up to 26 kJ/mol, or 39%, in a few tests in MP2).", "thermal_terms": "Ideal gases at 1 bar, of rigid rotors with unscaled harmonic vibrations, each in one conformer. The entropy of modes under about 100 cm⁻¹ is damped by Grimme's formula. All the methods share these terms.", "rates": "Transition-state theory from the free reactants over each saddle, with Eckart's tunnelling. That is in series with their meeting, as hard spheres 5 Å across, and with the products' parting, by detailed balance with such a meeting (or for a single product, with its falling apart at kT/h). They're forward rates, in the limit of high pressure, with any complex in a steady state. An error of 10 kJ/mol changes one eightfold at 300 °C. The shared entropies' error can be tenfold too, and isn't in the spread."}, "known_errors": ["Against measurements on small molecules, ωB97M-V missed three of our five marks. Its reaction enthalpies are off by 7 kJ/mol on average (8%) in 27 cases with no transition metal, which passed, and by 20 (24%) in 14 with one, which missed. Its 16 rates of abstraction are off threefold on average, which passed. Its 12 other rates are off twentyfold, and their changes between like cases by 106%, which missed. The worst are its only two of transition metals: Ti(NMe2)4 with NH3 is ten million times too slow, for no known reason, and Fe(CO)4 with H2, which changes spin, 20,000 times too fast. Its 20 activation energies are off by 7 kJ/mol (42%), which missed. In that order CCSD(T), which lacks that Ti case, is off by 6%, 16%, elevenfold, eightfold and 21%. Four more cases have no calculated rate. Nearly all the rates are of silanes and germanes, and none is of Mo, W, Ru, Rh or Ir, nor of an exchange between centres, a silylation, an addition to an oxo or a transfer of O.", "In 47 random cases with a rate, most of them small, a separate search from other random starts gave one over ten times higher in 1 (2%), by 300,000 times, and over ten times lower in 2.", "DFT refines only the potential's lowest saddle for a stage, unless that fails. "], "molecules": {"ScBr3": {"spin": "singlet", "reacting_bonds": ["Sc–Br 2.41 Å, order 1.12"], "charges_e": ["Sc +0.59"], "dipole_D": 0.01, "symmetry_number": 6}, "Al(CH3)2Cl": {"spin": "singlet", "reacting_bonds": ["Al–Cl 2.11 Å, order 1.14"], "charges_e": ["Al +0.58"], "dipole_D": 2.18, "symmetry_number": 2}, "ScBr2Cl": {"spin": "singlet", "reacting_bonds": ["Sc–Cl 2.26 Å, order 1.11"], "charges_e": ["Sc +0.63"], "dipole_D": 0.03, "symmetry_number": 2}, "Al(CH3)2Br": {"spin": "singlet", "reacting_bonds": ["Al–Br 2.27 Å, order 1.12"], "charges_e": ["Al +0.55"], "dipole_D": 2.3, "symmetry_number": 2}}, "reaction_enthalpy_at_298_K_kJ_mol": {"ωB97M-V": 1.1, "PW6B95-D3(BJ)": 2.1, "PBE0-D3(BJ)": 1.2, "r²SCAN-D4": 2.2, "CCSD(T)": 2.8, "range": "1.7 kJ/mol, of values near zero", "signs": "too near zero to tell"}, "of_which_zero_point_kJ_mol": 0.0, "reaction_entropy_at_298_K_J_mol_K": 10.4, "ωB97M-V_reaction_free_energy_at_1_bar_kJ_mol": {"100 °C": -2.8, "200 °C": -3.9, "300 °C": -5.1, "400 °C": -6.3}, "paths": [{"whole_spin": "singlet", "tries": 64, "path": "The lowest found. A lower one may exist.", "stages": [{"no_barrier": "On the potential the free reactants can fall together into an intermediate with both the old and the new bonds with no barrier. ωB97X-D3(BJ) single points at 25 places on that approach, from +1 to -201 kJ/mol over those molecules in their lowest spins, show none over 4 kJ/mol, though one between two of them wouldn't show, and that functional and basis tend to bind more than ωB97M-V does."}, {"no_barrier": "On the potential the free products can fall together into an intermediate with both the old and the new bonds with no barrier. ωB97X-D3(BJ) single points at 21 places on that approach, from +1 to -205 kJ/mol over those molecules in their lowest spins, show none over 4 kJ/mol, though one between two of them wouldn't show, and that functional and basis tend to bind more than ωB97M-V does."}], "lowest_complexes_found": [{"what": "an intermediate with both the old and the new bonds", "enthalpy_over_the_free_reactants_at_298_K_kJ_mol": {"ωB97M-V": -162.8, "PW6B95-D3(BJ)": -164.9, "PBE0-D3(BJ)": -166.4, "r²SCAN-D4": -162.5, "range": "3.9 kJ/mol, 2% of their mean size", "signs": "agree"}, "entropy_at_298_K_J_mol_K": -172.6, "parting": ["Sc–Br 2.56 Å, order 0.70", "Al–Cl 2.32 Å, order 0.56"], "forming": ["Sc–Cl 2.42 Å, order 0.67", "Al–Br 2.49 Å, order 0.53"], "charge_on_the_first_reactants_atoms_e": -0.04}, {"what": "the reactants' complex", "enthalpy_over_the_free_reactants_at_298_K_kJ_mol": {"ωB97M-V": -125.2, "PW6B95-D3(BJ)": -128.9, "PBE0-D3(BJ)": -132.6, "r²SCAN-D4": -129.8, "range": "7.4 kJ/mol, 6% of their mean size", "signs": "agree"}, "entropy_at_298_K_J_mol_K": -181.1, "parting": ["Sc–Br 2.54 Å, order 0.73", "Al–Cl 2.11 Å, order 1.17"], "forming": ["Sc–Cl 4.47 Å, order 0.00", "Al–Br 2.47 Å, order 0.54"], "other_bonds_between_the_two": ["Sc–C 2.26 Å, order 0.58"], "charge_on_the_first_reactants_atoms_e": 0.0}]}], "rates": {"no_saddle": "The methods enter only by the reaction's free energy, so their agreement says nothing of the rate's error.", "°C": [100, 200, 300, 400], "log10_rate_constant_cm3_per_molecule_and_s": {"ωB97M-V": [-9.7, -9.7, -9.6, -9.6], "PW6B95-D3(BJ)": [-9.8, -9.7, -9.7, -9.6], "PBE0-D3(BJ)": [-9.7, -9.7, -9.6, -9.6], "r²SCAN-D4": [-9.8, -9.7, -9.7, -9.6], "CCSD(T)": [-9.8, -9.7, -9.7, -9.6], "range": [0.1, 0.0, 0.1, 0.0]}, "ωB97M-V_log10_chance_per_collision": [-0.2, -0.1, -0.1, -0.1], "ωB97M-V_limited_at_300_°C_by": "the reactants' meeting, so this is only a ceiling, and the need to line up can make the real rate far lower"}, "doubts": ["Some of these results are doubtful; see the notes after them."], "notes_on_the_results": {"doubts": ["At 100 °C and 1 bar a complex's free energy in ωB97M-V is 95 kJ/mol under both the free reactants' and the products'. So once collisions have cooled it the pair can be held there, and the products may come far more slowly than this rate, which counts only free reactants."]}, "run_times": ["search over shapes, conformers and spins, with the learned potential OrbMol-v2, 4 runs (4 to 10 atoms): 16 to 28 s each on 4 vCPUs (AMD EPYC, Intel Xeon).", "ωB97X-D3(BJ) relaxations and vibrations, and single points in four functionals, in PySCF, 2 runs (4 atoms): 132 to 147 s each on 8 vCPUs (AMD EPYC).", "ωB97X-D3(BJ) relaxations and vibrations, and single points in four functionals, in PySCF, 2 runs (10 atoms): 141 to 243 s each on 4 vCPUs (AMD EPYC).", "search for a reaction's path, with the learned potential OrbMol-v2 (14 atoms): 362 s on 16 vCPUs (AMD EPYC).", "ωB97X-D3(BJ) single points along a path, in PySCF, 2 runs (14 atoms): 554 to 812 s each on 16 vCPUs (AMD EPYC, Intel Xeon).", "ωB97X-D3(BJ) relaxation of a complex, its vibrations, and single points in four functionals, in PySCF, 2 runs (14 atoms): 1,598 to 2,012 s each on 16 vCPUs (AMD EPYC, Intel Xeon).", "CCSD(T) in a triple-zeta basis, and MP2 in that and a quadruple-zeta one, in PySCF, 4 runs (4 to 10 atoms): 167 to 364 s each on 8 vCPUs (AMD EPYC)."]}